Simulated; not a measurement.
{"capacitor": "A film of monoclinic (P2₁/c) HfO₂ (001), 8 cation planes thick, at the polar bulk's lattice, between Pt(110) electrodes", "model": "It's a periodic stack at 0 K, which starts as one domain with abrupt, coherent interfaces, though the search may move their outermost anions. One slab of the electrode joins the film's top to the next image's bottom, which shorts the capacitor. The cell's area is 78.5 Å², each plane has 6 of the film's cations, and the electrodes are strained onto it. Below, the bulk is a crystal that is held at the film's lattice in the plane, and relaxed across it. Unless a change is named, the film starts stoichiometric, with each face ending in half of a plane of O, one for each outermost cation. Its twofold axis lies in the plane, along the polar bulk's long axis, and is listed first. Polarisation is counted from the cubic fluorite's, with every O kept between its two planes of cations.", "method": "Plane-wave PAW DFT in VASP 6.6.1 at 520 eV, with 2 irreducible k-points, Gaussian smearing of 0.15 eV and no spin. For each face the learned potential PET-MAD proposed structures, from a basin-hopping search of the registry and the outermost atoms' places, at one orientation of the electrode. Where it found several low ones, they were ranked by three DFT steps each, in a film of 6 cation planes whose middle was held as in the bulk. The whole stack's atoms and its third cell vector were then relaxed in r²SCAN+rVV10, with PET-MAD proposing the steps. Every other method is a single point on that structure. A barrier is the distance from the Fermi level to the film's band edge, extrapolated to its outermost cations along the straight line of the electrostatic potential at its middle's atoms, whose slope is the field. In a polar (001) fluorite that line is fitted with a tail from each face, which falls to 31% a plane, so its field is the one that the middle would have without the faces' distortions. r²SCAN+rVV10's edges are those of a crystal that repeats the film's middle, on a Γ-centred mesh and without spin–orbit coupling. Each other method's edges are those, moved by its difference from r²SCAN+rVV10 in the bulk. r²SCAN+rVV10, PBEsol, LDA and RPBE, whose gaps are too small, are each self-consistent in the whole stack, as is TASK, whose gap is wider. The values with HSE06's edges keep r²SCAN+rVV10's potential and Fermi level in the stack. The polarisation is the Berry phase of the crystal that repeats the middle, and the displacement field adds the electrons' response to the film's field, by PBEsol's optical permittivity. A layer's offset is null where it lacks a fifth or more of the bulk's anions. A contact is a pair within 1.2 times the sum of its covalent radii, and isn't a bond where anions lie between two metals.", "known_errors": "These ideal interfaces miss our marks against measured ones, which are rough, oxidised and full of defects. Our 52 barriers with HSE06's edges are a mean of 0.6 eV (28%) off, counting three that we couldn't calculate as wholly wrong, and their changes between electrodes 0.47 eV (94%), with 71% of signs right. In GaN the Fermi level always came out too near the valence band, by up to 1.2 eV. In our own tests, HSE06 in the whole stack differed from its edges alone by a mean of 0.15 eV, and by up to 0.7 (25%). An electrode twice as thick moved two stacks' barriers by up to 0.07 eV (3%), and Quantum ESPRESSO matched VASP's PBEsol barriers to a mean of 0.01 eV (under 1%). These energies have no measured values to be checked against. Faces of nearly the same energy can have very different barriers, and the search can miss a lower one. Between HfO₂, Hf₀.₅Zr₀.₅O₂ and ZrO₂ on one electrode, beyond the usual shift between those films, 30% of the barriers differed by over 0.25 eV (14% of their mean), and the worst by 2.5 eV, which can reverse the change on switching. So such a difference may come from the face that was found, and not from the film or electrode.", "numerical_checks": "The relaxation took 10 DFT points, and left a largest force of 0.020 eV/Å. A single point with spin ended with no moment over 0.05 µB. A finer k-mesh moves PBEsol's barriers by up to 0.007 eV (0.2% of its gap), and the voltage across the film from 0.002 to 0.002 V.", "doubts": ["The electrode is strained by up to 6.2%.", "Some of these results are doubtful; see the notes after them."], "the_film's_bulk": {"lattice": "held at the film's in the plane", "atoms_in_its_cell": 12, "that_cell's_r²SCAN+rVV10_edges_A": [5.221, 5.012, 5.23], "angles_deg": [98.7, 90.0, 90.0], "gaps_eV": {"r²SCAN+rVV10": 4.65, "PBEsol": 4.08, "LDA": 4.0, "RPBE": 4.26, "TASK": 5.51, "HSE06": 5.78}, "the_polar_phase's_r²SCAN+rVV10_polarisation_across_the_film_uC_per_cm2": 54.8, "its_PBEsol_optical_permittivity": 5.0}, "the_electrodes": {"crystal": "fcc Pt", "face": "Pt(110)", "r²SCAN+rVV10_bulk_a_b_c_A": [3.935, 3.935, 3.935], "principal_strains_to_fit_the_film_percent": [-4.5, -6.2], "atomic_planes": 7, "atoms_in_its_first_plane": {"Pt": 8}}, "against_the_polar_film": {"about": "Both capacitors have the same atoms and the polar bulk's lattice in the plane, and each has its own lowest interfaces.", "this_film": "It stays monoclinic.", "the_polar_film": "It stays polar, with 112% of the bulk's polarisation across its middle.", "energy_over_the_polar_capacitor_meV_per_formula_unit": {"r²SCAN+rVV10": -29.0, "PBEsol": -43.0, "LDA": -28.0, "RPBE": -97.0, "the_methods_agree_in_sign": "yes", "PBEsol_on_a_finer_k-mesh": -42.0}, "the_same_for_the_bulk_crystals_in_that_plane_meV_per_formula_unit": {"r²SCAN+rVV10": -40.0, "PBEsol": -53.0, "LDA": -45.0, "RPBE": -77.0}, "what_the_two_interfaces_and_the_field_add_to_that_difference_J_per_m2": {"r²SCAN+rVV10": 0.1, "PBEsol": 0.1, "LDA": 0.17, "RPBE": -0.2}}, "the_film": {"outcome": "It stays monoclinic.", "between_the_outermost_cation_planes_A": 18.17, "barriers_at_the_bottom_and_top_eV": {"HSE06's edges on r²SCAN+rVV10's line-up": {"for_electrons": [2.64, 2.64], "for_holes": [3.1, 3.1]}, "r²SCAN+rVV10": {"for_electrons": [2.24, 2.25], "for_holes": [2.38, 2.37]}, "PBEsol": {"for_electrons": [1.93, 1.94], "for_holes": [2.11, 2.11]}, "LDA": {"for_electrons": [1.85, 1.85], "for_holes": [2.11, 2.11]}, "RPBE": {"for_electrons": [2.06, 2.06], "for_holes": [2.16, 2.16]}, "TASK": {"for_electrons": [2.8, 2.8], "for_holes": [2.68, 2.68]}, "PBEsol_on_a_finer_k-mesh": {"for_electrons": [1.94, 1.94], "for_holes": [2.1, 2.1]}}, "upward_field_in_the_film_MV_per_cm": {"r²SCAN+rVV10": 0.0, "PBEsol": 0.0, "LDA": 0.0, "RPBE": 0.0, "TASK": 0.0}, "r²SCAN+rVV10_in_the_middle": {"upward_polarisation_of_its_structure_at_no_field_uC_per_cm2": 0.0, "upward_displacement_field_uC_per_cm2": 0.0, "strain_across_the_film_percent": 0.3}, "r²SCAN+rVV10_cation_planes_from_the_bottom": {"height_A": [0.0, 2.59, 5.19, 7.79, 10.38, 12.98, 15.58, 18.17], "cations'_offset_above_their_layer's_anions_A": [null, -0.01, 0.0, 0.0, 0.0, 0.0, 0.01, null], "that_offset_in_the_bulk_A": [0.0, 0.0, 0.0, 0.0, 0.0, 0.0, 0.0, 0.0], "states_at_the_Fermi_level_per_eV_and_cation": [0.041, 0.002, 0.00014, 9.7e-06, 9.6e-06, 0.00014, 0.002, 0.041], "cations'_mean_Bader_charge_e": [2.53, 2.64, 2.64, 2.64, 2.64, 2.64, 2.64, 2.53]}, "r²SCAN+rVV10_interfaces": {"bottom": {"outermost_cations_to_the_electrode's_first_plane_A": 2.65, "that_plane's_buckling_A": 1.39, "outermost_non-metals'_heights_beyond_those_cations_A": {"O": [0.33, 0.57, 0.88, 1.06, 1.17, 1.3]}, "contacts_from_the_film_to_the_electrode": [{"pair": "O–Pt", "per_nm2": 7.6, "shortest_and_mean_A": [2.06, 2.13]}, {"pair": "Hf–Pt", "per_nm2": 19.1, "shortest_and_mean_A": [2.66, 3.19]}], "Bader_charge_of_the_electrode's_nearer_half_e_per_nm2": -0.5, "outermost_non-metals'_mean_Bader_charges_e": {"O": -1.16}, "search": "PET-MAD relaxed 192 structures, and DFT tried 4. In J/m² over the chosen one they had 0.00, 0.04, 0.04, 0.07 in r²SCAN+rVV10, roughly, and 0.00, 0.01, 0.04, 0.04 on PET-MAD."}, "top": {"outermost_cations_to_the_electrode's_first_plane_A": 2.65, "that_plane's_buckling_A": 1.39, "outermost_non-metals'_heights_beyond_those_cations_A": {"O": [0.33, 0.57, 0.88, 1.06, 1.17, 1.3]}, "contacts_from_the_film_to_the_electrode": [{"pair": "O–Pt", "per_nm2": 7.6, "shortest_and_mean_A": [2.06, 2.13]}, {"pair": "Hf–Pt", "per_nm2": 19.1, "shortest_and_mean_A": [2.66, 3.19]}], "Bader_charge_of_the_electrode's_nearer_half_e_per_nm2": -0.5, "outermost_non-metals'_mean_Bader_charges_e": {"O": -1.16}, "search": "PET-MAD relaxed 192 structures, and DFT tried 4. In J/m² over the chosen one they had 0.00, 0.07, 0.04, 0.03 in r²SCAN+rVV10, roughly, and 0.00, 0.01, 0.03, 0.03 on PET-MAD."}}, "r²SCAN+rVV10_structure": {"formula": "O96Hf48Pt56", "cell_A": [[5.221, 0.0, 0.0], [0.0, 15.035, 0.0], [2.13, 0.278, 32.672]], "only_these_atoms_are_printed": "those from 0.7 Å inside the outermost cations' planes to 3.7 Å outside", "atoms_x_y_z_A": "Pt 2.81 13.70 -3.54; Pt 4.07 1.03 -3.36; Pt 0.23 13.75 -3.35; Pt 1.46 1.06 -3.27; Pt 1.42 5.05 -2.74; Pt 1.37 9.07 -2.71; Pt 3.97 9.18 -2.58; Pt 4.01 5.07 -2.57; Pt 1.57 11.63 -1.99; Pt 4.21 11.83 -1.96; O 3.98 1.00 -1.30; O 1.40 1.28 -1.17; O 1.46 6.24 -1.06; O 3.98 3.70 -0.88; O 4.23 8.26 -0.57; O 4.37 13.19 -0.33; Hf 0.12 0.02 -0.20; Hf 0.08 9.94 -0.17; Hf 0.16 4.96 -0.13; Hf 2.84 2.16 -0.03; Hf 2.69 7.23 0.20; Hf 2.70 12.26 0.33; O 1.54 3.73 0.50; O 1.71 13.93 0.50; O 1.58 8.85 0.54; O 3.48 5.59 17.63; O 3.36 0.51 17.66; O 3.53 10.71 17.67; Hf 2.37 2.19 17.83; Hf 2.38 7.22 17.97; Hf 2.23 12.29 18.20; Hf 4.91 9.48 18.30; Hf 4.99 4.50 18.34; Hf 4.95 14.43 18.37; O 0.70 1.25 18.50; O 0.83 6.19 18.74; O 1.08 10.75 19.05; O 3.60 8.21 19.22; O 3.67 13.17 19.34; O 1.09 13.44 19.47; Pt 0.86 2.62 20.13; Pt 3.50 2.82 20.16; Pt 1.04 9.38 20.74; Pt 1.08 5.27 20.75; Pt 3.67 5.38 20.88; Pt 3.63 9.40 20.91; Pt 3.59 13.39 21.43; Pt 4.82 0.70 21.51; Pt 0.98 13.42 21.53; Pt 2.24 0.74 21.72"}}, "notes_on_the_results": {"doubts": ["In this stack, the bottom electrode's planes 1 and 2, counted from the film, rearranged, with atoms up to 0.6 Å (rms) from its crystal's sites.", "In this stack, the top electrode's planes 1 and 2, counted from the film, rearranged, with atoms up to 0.6 Å (rms) from its crystal's sites.", "In the capacitor that it's compared with, the top electrode's plane 1, counted from the film, rearranged, with atoms 0.5 Å (rms) from its crystal's sites."]}, "run_times": ["r²SCAN+rVV10 relaxation of the film's bulk crystal in VASP, 2 runs (12 atoms): 678 to 857 s each on 32 vCPUs (AMD EPYC).", "r²SCAN+rVV10, PBEsol, LDA, RPBE, TASK band edges of the film's bulk crystal in VASP, 2 runs (12 atoms): 100 to 106 s each on 32 vCPUs (AMD EPYC).", "HSE06 band edges of the film's bulk crystal in VASP, 2 runs (12 atoms): 1,671 to 2,133 s each on 32 vCPUs (AMD EPYC).", "r²SCAN+rVV10 Berry phases and PBEsol optical permittivity of the film's bulk crystal in VASP (12 atoms): 1,045 s on 32 vCPUs (AMD EPYC).", "r²SCAN+rVV10 relaxation of an electrode's bulk crystal in VASP (4 atoms): 309 s on 16 vCPUs (AMD EPYC).", "search for an interface's structure with the learned potential PET-MAD, 4 runs (128 atoms): 655 to 1,172 s each on 32 vCPUs (AMD EPYC).", "first relaxation of a capacitor with the learned potential PET-MAD, 16 runs (164 to 200 atoms): 16 to 48 s each on 8 vCPUs (AMD EPYC, Intel Xeon).", "r²SCAN+rVV10 relaxation of a capacitor in VASP, with steps from PET-MAD, 17 runs (164 to 200 atoms): 1,978 to 7,186 s each on 32 vCPUs (AMD EPYC, Intel Xeon).", "r²SCAN+rVV10 single point of a capacitor in VASP, with Bader charges by critic2, 2 runs (200 atoms): 1,693 to 1,958 s each on 32 vCPUs (AMD EPYC, Intel Xeon).", "PBEsol, LDA, RPBE single points of a capacitor in VASP, 2 runs (200 atoms): 2,387 to 2,827 s each on 32 vCPUs (AMD EPYC, Intel Xeon).", "PBEsol single point of a capacitor in VASP, 2 runs (200 atoms): 1,873 to 2,839 s each on 32 vCPUs (Intel Xeon).", "r²SCAN+rVV10 single point of a capacitor with spin in VASP, 2 runs (200 atoms): 4,697 to 6,417 s each on 32 vCPUs (AMD EPYC, Intel Xeon).", "TASK single point of a capacitor in VASP, 2 runs (200 atoms): 1,377 to 1,978 s each on 32 vCPUs (AMD EPYC).", "r²SCAN+rVV10 band edges and Berry phase of a crystal that repeats the film's middle in VASP, 2 runs (12 atoms): 80 to 107 s each on 32 vCPUs (AMD EPYC, Intel Xeon)."]}